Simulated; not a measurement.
{"film": "amorphous In–Ga–Zn oxide (In:Ga:Zn = 1:3:2)", "defect": "one H in an oxygen vacancy", "series": "Single H atoms in oxygen vacancies in amorphous In–Ga–Zn oxide (In:Ga:Zn = 1:3:2), from site to site", "method": "Plane-wave PAW DFT in our DFT code, at the one k-point (¼, ¼, ¼) and at the film's own fixed lattice. r²SCAN found the structures, with the middle of a smooth cutoff at 330 eV in the searches and then at 540 eV. HSE06, DD-PBE0 and HISS are single points at those structures, at 510 eV. DD-PBE0 has 1/ε∞ = 0.294 of exact exchange, by the film's calculated ε∞, and HISS is a double range-separated hybrid. An even number of electrons was relaxed without spin, and then tested for a lower magnetic state in r²SCAN, but in the hybrids only at saddles with a narrow gap. \"HSE06, relaxed\" is no single point, but has each structure converged again in HSE06. At each charge DFT relaxed starting structures about the site, and for a full shell that stayed there a learned potential proposed more. The lowest form at the site was taken, which needn't be the lowest in the cell. Where hops were searched, it then settled, step by step, into any lower minimum that it reaches with its electrons kept, either over less than 0.2 eV or, if that minimum is no hop away, by a way no higher than its lowest hop. Values are for the settled form unless they say otherwise. Only forms with the H on metal were searched, and a hydroxyl beside trapped electrons may lie lower. Further electrons count as the defect's if a metal within 4.2 Å of the H has a good share of them, so their trap may be a new bond beside it. Some starts at −1 moved metals or an O by 1 to 3 Å to make room for one, and how fast such a form arises is unknown. The learned potential followed up only the first round of those starts, and only where that gave a new or lower form. A hop moves an O or H by over 1.5 Å to another site, or changes what an H is bonded to. It keeps any trapped electrons at every minimum and saddle on its way, and in r²SCAN has a barrier back of at least 0.15 eV. Its barrier is r²SCAN's highest saddle over the start, with no zero-point energy or correction for images. Where it has several, those within 0.1 eV of that one were tested too, and some lower ones, as where its prefactor is large. Its rate adds the waiting time over any of them that lengthens the wait by a quarter or more in some method. An untested one may still be the slowest. A rate is along that one way, and counts no time in any minimum but the start. A hop's end may fall further. A single hop may be undone, so these aren't the activation energies of diffusion. Climbing-image nudged elastic bands (NEBs) ran towards the likeliest neighbouring minima. A saddle was sought at each hump, and any that converged was relaxed down both sides, until saddles, or NEBs with no hump, joined the two ends, or a few rounds had run. The lowest hops found are given, with each sort of end in turn. Rates are from harmonic transition-state theory with quantum modes and no thermal expansion, times Skodje and Truhlar's tunnelling factor for a parabolic barrier. A prefactor is one saddle's rate divided by exp(−barrier/kT), so it includes the zero-point energy, which the barrier leaves out. Every method's rate has r²SCAN's prefactor, in which any other mode within 15 cm⁻¹ of zero counts as 15. The modes are the whole cell's, at the lower cutoff. Structures and charges are r²SCAN's. In, Ga and Zn count as bonded to O within 2.65, 2.35 and 2.5 Å, and to H within 2.45, 2.2 and 2.25. A bond to O is broken or made if it passes that by 0.15 Å on both sides. Coordinates are in Å from the O, the vacant site, the H or the middle of two H.", "film's_making": "The film is modelled by 8 cubic, periodic and stoichiometric cells of 168 atoms, with no surface and no hydrogen of their own. A learned potential cooled each from a melt, at 10 K/ps from 1,900 to 700 K, at no pressure. r²SCAN relaxed the cells to zero pressure, though a cube keeps a shear stress of about 1 GPa, and aged them: it put a vacancy (neutral, and +2) or a proton at each O, or a hydride beside each metal atom, relaxed, undid that and relaxed again, and kept any form that was over 0.04 eV lower with no O–O or metal–metal bond. A wider search can still find lower ones. A sputtered or ALD film isn't made so, and its structure may differ.", "known_errors": "At 34 sites r²SCAN's search was repeated with twice the effort and another seed. Of their 50 lowest barriers, 37 stayed within 0.05 eV. The rest moved by a median of 24%, and three several-fold, mostly as the defect began in another form. At the full cutoff and with opposite finite differences, 12 hops' r²SCAN prefactors moved by 0.08 of a decade (root mean square; 20%), but the harmonic approximation itself wasn't tested. Converged again in cells eight times as large, in r²SCAN at the lower cutoff, 61 barriers moved by 0.10 eV (root mean square; 12% of their mean), and most where the defect rearranges the film widely. Nine more had saddles whose filled level lay over r²SCAN's conduction edge or within 0.3 eV of it, and at least four of those ionised. Even with their electrons kept at the defect, the nine fell by 25% on average (17% in HSE06 at those structures), and two by over 75%. At the same structures, 31 r²SCAN barriers differed in VASP by 0.05 eV (root mean square; 6%). Against the RPA at the same structures, 36 barriers of defects with H were on average 12% lower in r²SCAN, and 7 to 8% in HSE06 and DD-PBE0, while HISS's scattered by 12%. For 24 of bare vacancies, the root mean square difference was 5% in HSE06 and DD-PBE0, 10% in r²SCAN and 14% in HISS.", "lab_check": "We found no measured barrier or rate that is known to be this defect's, so these values are unchecked. Models of films' anneals and transistors' drift that were built on like calculations have missed their tests against measurements.", "cell": {"atoms": "In12 Ga36 Zn24 O96", "side_Å": 12.89, "film's_density_g/cm³": 5.48}, "site": "cell 5, site 123 (InGa2), an O that was chosen at random, apart from its cell's others", "charges": [{"charge": "+1", "start": {"vacant_O_site_in_the_perfect_film": {"its_metals_(and_how_many_O_each_has)": "Ga at 1.86 Å (4 O), Ga at 1.89 Å (5 O), In at 2.19 Å (5 O)", "Bader_charge_e": -1.33, "electron's_potential_energy_over_the_mean_at_O_eV": -0.1}, "hydrogen_is": "H on metal", "hydrogen": [{"nearest_O_Å": 2.523, "its_metals": "Ga at 1.71 Å (4 O), In at 2.00 Å (4 O)", "Bader_charge_e": -0.48}]}, "search": "49 relaxations at neighbouring places, 32 NEBs and 42 saddles", "hops": [{"hop": "from H on metal to a hydroxyl", "saddles_on_the_way": 1, "H_moves_Å": [2.39], "film's_change": {"furthest_move": "Ga by 0.86 Å", "move_over_0.5_Å": "1 Ga and 1 O", "bonds_broken": "1 In–O", "bonds_made": "1 Ga–O"}, "saddle": {"its_unstable_mode_moves_most": "H", "hydrogen": [{"nearest_O_Å": 1.465, "its_metals": "In at 1.79 Å (3 O)", "Bader_charge_e": -0.01}], "atoms_within_3.5_Å_of_the_moving_H_xyz": "H 0.00 0.00 0.00; O 0.22 -1.43 -0.19; In -0.37 1.64 0.62; Ga 1.13 -1.04 -1.76; Zn 1.70 -1.54 1.34; O 2.60 -0.62 -0.44; O -0.50 -0.52 -2.62; Ga -0.95 -2.48 0.75; O -2.01 1.03 2.01; Ga -1.72 0.87 -2.49; O -0.01 -2.10 2.34; O -2.82 1.07 -1.06; O 0.78 2.12 2.35; O -2.54 -1.66 1.26", "imaginary_wavenumber_cm⁻¹": 536}, "end": {"hydrogen_is": "a hydroxyl", "hydrogen": [{"nearest_O_Å": 0.997, "next_O_Å": 2.58, "between_those_O_Å": 2.63, "nearest_O's_metals": "Ga at 1.89 Å (4 O), Ga at 1.95 Å (5 O), Zn at 2.44 Å (5 O)", "Bader_charge_e": 0.49}], "trapped_electrons": {"of_the_highest_filled_level": "In with 3 O has 31% (and gains 0.99 e)"}}, "end_over_the_start_eV": {"r²SCAN": 0.73, "HSE06": 0.67, "DD-PBE0": 0.72, "HISS": 0.89, "HSE06, relaxed": 0.66}, "barrier_eV": {"r²SCAN": 1.19, "HSE06": 1.16, "DD-PBE0": 1.19, "HISS": 1.27, "HSE06, relaxed": 1.16}, "barrier's_range_across_methods": {"eV": 0.11, "percent_of_their_mean": 9}, "zero-point_change_eV": -0.05, "rates": {"100 °C": {"prefactor_THz": 70.0, "log10_of_the_rate_per_second": {"r²SCAN": -2.2, "HSE06": -1.8, "DD-PBE0": -2.3, "HISS": -3.3, "HSE06, relaxed": -1.9}, "range_in_decades": 1.4, "H's_rate_over_D's": 1.9}, "250 °C": {"prefactor_THz": 50.0, "log10_of_the_rate_per_second": {"r²SCAN": 2.2, "HSE06": 2.5, "DD-PBE0": 2.2, "HISS": 1.5, "HSE06, relaxed": 2.5}, "range_in_decades": 1.0, "H's_rate_over_D's": 1.5}, "400 °C": {"prefactor_THz": 43.0, "log10_of_the_rate_per_second": {"r²SCAN": 4.7, "HSE06": 4.9, "DD-PBE0": 4.7, "HISS": 4.1, "HSE06, relaxed": 4.9}, "range_in_decades": 0.8, "H's_rate_over_D's": 1.4}}}, {"hop": "from H on metal to a hydroxyl", "saddles_on_the_way": 3, "H_moves_Å": [2.36], "film's_change": {"furthest_move": "O by 1.05 Å", "move_over_0.5_Å": "2 O and 1 Zn", "bonds_broken": "2 In–O, 2 Ga–O and 1 Zn–O", "bonds_made": "1 Ga–O and 2 Zn–O"}, "saddle": {"its_unstable_mode_moves_most": "H", "hydrogen": [{"nearest_O_Å": 1.611, "its_metals": "In at 1.73 Å (3 O)", "Bader_charge_e": -0.06}], "atoms_within_3.5_Å_of_the_moving_H_xyz": "H 0.00 0.00 0.00; O -0.79 1.36 -0.37; In 0.03 -1.25 1.20; Ga -0.38 1.58 -2.07; O -2.51 -1.32 -0.63; O -0.72 -0.10 -2.84; Ga -1.50 -1.59 -2.11; O 1.15 -0.93 2.91; In -1.99 2.51 0.70; O 0.40 -3.26 0.52; O -1.70 -1.49 2.45; O 1.35 2.05 -2.33", "imaginary_wavenumber_cm⁻¹": 660}, "end": {"hydrogen_is": "a hydroxyl", "hydrogen": [{"nearest_O_Å": 1.0, "next_O_Å": 2.92, "between_those_O_Å": 2.94, "nearest_O's_metals": "Ga at 1.83 Å (4 O), In at 2.04 Å (4 O)", "Bader_charge_e": 0.51}], "trapped_electrons": {"of_the_highest_filled_level": "In with 3 O has 30% (and gains 1.02 e)"}}, "end_over_the_start_eV": {"r²SCAN": 0.54, "HSE06": 0.35, "DD-PBE0": 0.29, "HISS": 0.1, "HSE06, relaxed": 0.34}, "barrier_eV": {"r²SCAN": 1.2, "HSE06": 1.09, "DD-PBE0": 1.03, "HISS": 0.86, "HSE06, relaxed": 1.06}, "barrier's_range_across_methods": {"eV": 0.34, "percent_of_their_mean": 32}, "zero-point_change_eV": 0.02, "rates": {"100 °C": {"prefactor_THz": 38.0, "log10_of_the_rate_per_second": {"r²SCAN": -2.6, "HSE06": -1.1, "DD-PBE0": -0.3, "HISS": 2.0, "HSE06, relaxed": -0.8}, "range_in_decades": 4.6, "H's_rate_over_D's": 2.0}, "250 °C": {"prefactor_THz": 42.0, "log10_of_the_rate_per_second": {"r²SCAN": 2.1, "HSE06": 3.2, "DD-PBE0": 3.7, "HISS": 5.3, "HSE06, relaxed": 3.4}, "range_in_decades": 3.3, "H's_rate_over_D's": 1.7}, "400 °C": {"prefactor_THz": 45.0, "log10_of_the_rate_per_second": {"r²SCAN": 4.7, "HSE06": 5.5, "DD-PBE0": 5.9, "HISS": 7.2, "HSE06, relaxed": 5.7}, "range_in_decades": 2.5, "H's_rate_over_D's": 1.5}}}, {"hop": "H moves among the metals", "saddles_on_the_way": 2, "H_moves_Å": [3.75], "film's_change": {"furthest_move": "O by 0.82 Å", "move_over_0.5_Å": "2 O", "bonds_broken": "1 Ga–O and 1 Zn–O", "bonds_made": "1 Ga–O"}, "saddle": {"its_unstable_mode_moves_most": "H", "hydrogen": [{"nearest_O_Å": 2.188, "its_metals": "Ga at 1.60 Å (4 O), Zn at 2.11 Å (4 O), Zn at 2.14 Å (3 O)", "Bader_charge_e": -0.42}], "atoms_within_3.5_Å_of_the_moving_H_xyz": "H 0.00 0.00 0.00; Ga 0.17 0.51 1.51; Zn 0.43 -1.97 0.63; Zn -0.73 0.90 -1.80; O -1.86 -0.44 -1.06; O 1.46 1.69 0.62; O -1.10 -1.09 1.77; O 1.02 0.44 -2.32; In 2.53 0.48 -0.88; O 2.20 -1.69 -0.23; Ga -2.59 -1.09 0.54; O 1.64 -0.25 2.39; Ga -1.31 -2.03 -1.92; O -0.89 -2.98 -0.40; O -0.33 1.79 2.79", "imaginary_wavenumber_cm⁻¹": 276}, "end": {"hydrogen_is": "H on metal", "hydrogen": [{"nearest_O_Å": 2.18, "its_metals": "Zn at 1.58 Å (3 O), Ga at 1.75 Å (4 O), In at 2.30 Å (5 O)", "Bader_charge_e": -0.45}]}, "end_over_the_start_eV": {"r²SCAN": 2.1, "HSE06": 2.19, "DD-PBE0": 2.25, "HISS": 2.35}, "barrier_eV": {"r²SCAN": 2.55, "HSE06": 2.7, "DD-PBE0": 2.79, "HISS": 2.99, "HSE06, relaxed": 2.7}, "barrier's_range_across_methods": {"eV": 0.44, "percent_of_their_mean": 16}, "zero-point_change_eV": -0.08, "rates": {"100 °C": {"prefactor_THz": 150.0, "log10_of_the_rate_per_second": {"r²SCAN": -20.3, "HSE06": -22.3, "DD-PBE0": -23.5, "HISS": -26.2, "HSE06, relaxed": -22.3}, "range_in_decades": 6.0, "H's_rate_over_D's": 1.1}, "250 °C": {"prefactor_THz": 120.0, "log10_of_the_rate_per_second": {"r²SCAN": -10.5, "HSE06": -11.9, "DD-PBE0": -12.8, "HISS": -14.7, "HSE06, relaxed": -11.9}, "range_in_decades": 4.2, "H's_rate_over_D's": 1.1}, "400 °C": {"prefactor_THz": 110.0, "log10_of_the_rate_per_second": {"r²SCAN": -5.1, "HSE06": -6.2, "DD-PBE0": -6.9, "HISS": -8.4, "HSE06, relaxed": -6.2}, "range_in_decades": 3.3, "H's_rate_over_D's": 1.2}}, "notes": ["At the end, relaxing in HSE06 led to another structure, with a move of 0.6 Å, so that has no value."]}]}], "note_on_the_runs": "A run of rough relaxations has up to four, with the time of all and the steps of the longest.", "run_times": ["rough r²SCAN relaxations of a search, in our DFT code, 18 runs (168 atoms): 282 to 596 s each on 8 vCPUs (AMD EPYC).", "rough r²SCAN bands, with their saddles and descents, in our DFT code, 32 runs (168 atoms): 135 to 2,644 s each on 8 vCPUs (AMD EPYC, Intel Xeon).", "r²SCAN saddle search and single point, in our DFT code, 3 runs (168 atoms): 275 to 326 s each on 8 vCPUs (AMD EPYC).", "single points in HSE06, DD-PBE0, HISS, with the search for lower states, in our DFT code, 6 runs (168 atoms): 39 to 45 s each on one H200.", "HSE06 saddle search and single point, in our DFT code, 2 runs (168 atoms): 32 to 36 s each on one H200.", "r²SCAN relaxation and single point, in our DFT code, 3 runs (168 atoms): 255 to 289 s each on 8 vCPUs (AMD EPYC).", "HSE06 relaxation and single point, in our DFT code, 3 runs (168 atoms): 21 to 31 s each on one H200.", "the whole cell's rough r²SCAN force constants, by finite differences, in our DFT code, 4 runs (168 atoms): 179 to 197 s each on one H200.", "HSE06 saddle search and single point, in our DFT code (168 atoms): 34 s on one H100."]}